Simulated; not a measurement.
{"formula": "Y2Ni4GeSb3", "space_group": "P-4m2", "property": "Bader charges", "method": {"name": "r²SCAN, with Bader's analysis of the density", "program": "our DFT code", "known_error": "In our tests on over 100 crystals, our DFT code's and VASP's mean charges of an element differed by 0.01 e in the median, and by about 0.3 e at most, in perchlorates, where our DFT code's match a calculation with all the electrons."}, "notes": ["Sites are numbered by element in the order of the structure's list, and are given only where an element's atoms differ by 0.05 e or more.", "A Bader charge is not an oxidation state: in a salt it's usually smaller, and in an alloy it also counts how the atoms share the space.", "Our own script averages the atoms' charges, and gives any maximum of the density on a bond between two like atoms of a non-metal or metalloid to those atoms.", "Electrons between the atoms, as in an electride, count as an atom's unless the density has a maximum there.", "The values leave out spin–orbit coupling."], "values": {"mean_charges_e": {"Y": 1.73, "Ni": -0.48, "Ge": -0.29, "Sb": -0.42}, "charges_of_unlike_sites_e": {"Ni1": -0.37, "Ni2": -0.37, "Ni3": -0.58, "Sb1": -0.21, "Sb2": -0.53}, "mean_basin_volumes_Å3": {"Y": 16.1, "Ni": 15.1, "Ge": 18.6, "Sb": 23.8}}, "structure": {"cell": {"a": 4.279, "c": 9.962}, "sites": [["Y", "2g", 0, 0.5, 0.2501], ["Ni", "1a", 0, 0, 0], ["Ni", "1b", 0.5, 0.5, 0], ["Ni", "2g", 0, 0.5, 0.6205], ["Ge", "1c", 0.5, 0.5, 0.5], ["Sb", "1d", 0, 0, 0.5], ["Sb", "2g", 0, 0.5, 0.8674]], "relaxed_in": "r²SCAN", "starting_structure": "a guess, made by putting other elements into a known structure and scaling its cell"}, "ground_state": {"method": "r²SCAN", "program": "our DFT code", "energy_above_hull_meV_per_atom": 63, "magnetic_order": "none"}, "run_times": {"this_property": ["Our DFT code, r²SCAN single point with Bader charges (10 atoms, 486 k-points): 60 s on 4 vCPUs (AMD EPYC)."]}}